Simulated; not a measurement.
{"series": "Local modes of N_O–v_Sc in bixbyite Sc₂O₃, by charge", "what_changes": "the charge", "about": "These values are gathered from the members' own records, and the series may have further members that aren't given here. A pair of members is compared in the methods that have both. The methods disagree on it if two put it in opposite orders, each by more than any stated margin, and it's otherwise too close to tell if one is within that margin. Signs are counted likewise. A percentage is null where the mean size is within the margin. Agreement between methods doesn't show that they're right.", "quantities": [{"quantity": "the harmonic wavenumber of the highest local vibrational mode of the defect's light atoms and their neighbours, in cm⁻¹", "methods_and_checks": ["Plane-wave PAW DFT in VASP, by finite displacements, in cells of 64 to 224 sites. Each method relaxes the defect itself, on one fixed lattice. A mode counts as local only outside the host's phonon bands, so a defect with none may still vibrate faster than one whose mode lies in a gap between them. Another method's value is for the mode that is highest in r²SCAN, though it may not be that method's own highest. It's r²SCAN's value times their ratio, which may be from a smaller cell or fewer k-points. A small v is a vacancy. For modes of heavier atoms, r²SCAN passed a check against 45 measured lines in semiconductors, with none in an oxide. It found no mode for one. Its harmonic values of the rest were 2.0% off on average and 9% at worst, and its changes between defects in one host were 8% off, with the right sign in 269 of the 270 that were over 3%. HSE06 was about 2% off, and PBEsol and RPBE 3 to 4% too low."], "members": [{"member": "-3", "note": "In r²SCAN it lies 3% above the host's phonon bands, but so near them that the longest longitudinal optical waves, which the cell lacks, may reach it. The light atom with the largest share is N (30%), which is nearest to Sc at 2.06 Å and Sc at 2.10 Å. The defect has another mode, which lies higher and above the bands, but has no value here.", "r²SCAN": 723.0, "HSE06": 727.0, "PBEsol": 696.0, "RPBE": 715.0}, {"member": "0", "note": "In r²SCAN it lies 104% above the host's phonon bands. The light atom with the largest share is N (55%), which is nearest to O at 1.26 Å and Sc at 2.54 Å.", "r²SCAN": 1436.0, "HSE06": 1527.0, "PBEsol": 1456.0, "RPBE": 1425.0}, {"member": "+1", "note": "In r²SCAN it lies 50% above the host's phonon bands. The light atom with the largest share is N (55%), which is nearest to O at 1.37 Å and O at 1.38 Å.", "r²SCAN": 1057.0, "HSE06": 1121.0, "PBEsol": 1045.0, "RPBE": 1026.0}, {"member": "+2", "note": "In r²SCAN it lies 89% above the host's phonon bands. The light atom with the largest share is N (51%), which is nearest to O at 1.26 Å and O at 1.27 Å.", "r²SCAN": 1331.0, "HSE06": 1423.0, "PBEsol": 1302.0, "RPBE": 1283.0}, {"member": "+4", "note": "In r²SCAN it lies 113% above the host's phonon bands. The light atom with the largest share is N (71%), which is nearest to O at 1.23 Å and O at 1.25 Å.", "r²SCAN": 1499.0, "HSE06": 1593.0, "PBEsol": 1491.0, "RPBE": 1453.0}], "agreement": {"margin": 10.0, "all methods": {"on_each_member's_sign": {"agree": 5, "disagree": 0}, "on_each_pair's_order": {"agree": 10, "disagree": 0}}, "HSE06 against r²SCAN": {"on_each_member's_sign": {"agree": 5, "disagree": 0}, "on_each_pair's_order": {"agree": 10, "disagree": 0}, "mean_difference": 69.0, "mean_absolute_difference_as_percent_of_the_mean_size": 5.7, "mean_absolute_difference_in_changes_between_members_as_percent_of_their_mean_size": 10.8}, "PBEsol against r²SCAN": {"on_each_member's_sign": {"agree": 5, "disagree": 0}, "on_each_pair's_order": {"agree": 10, "disagree": 0}, "mean_difference": -11.2, "mean_absolute_difference_as_percent_of_the_mean_size": 1.6, "mean_absolute_difference_in_changes_between_members_as_percent_of_their_mean_size": 6.1}, "RPBE against r²SCAN": {"on_each_member's_sign": {"agree": 5, "disagree": 0}, "on_each_pair's_order": {"agree": 10, "disagree": 0}, "mean_difference": -28.8, "mean_absolute_difference_as_percent_of_the_mean_size": 2.4, "mean_absolute_difference_in_changes_between_members_as_percent_of_their_mean_size": 6.0}}}]}